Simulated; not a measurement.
{"formula": "GdLuS3", "space_group": "Cmcm", "property": "effective masses", "method": {"name": "r²SCAN without spin–orbit coupling or phonons, as the bare bands' conductivity masses, averaged over each edge's carriers at 300 K", "program": "The DFT code and BoltzTraP2 26.3.1", "known_error": "We have no test on magnets, whose masses depend strongly on the functional."}, "notes": ["A carrier's mass is the harmonic mean over directions.", "The distance to the next band is the least at one k-point, among the states within 0.1 eV of the edge.", "A density-of-states mass is that of one band with both spins which would hold as many carriers.", "Spin–orbit coupling on its heavy atoms can change the masses markedly.", "The moments are held in their order, which a real crystal may have lost at 300 K. Another order, even of nearly the same energy, can halve or double a heavy mass.", "Coordinates of k are in the reciprocal axes of the conventional cell.", "The remaining notes are on the crystal's structure and ground state.", "r²SCAN can choose the wrong magnetic order, or give one to a crystal that really has none."], "caution": "The crystal's structure or ground state is in some doubt; see the notes after the results.", "values": {"electron_mass_mₑ": 0.57, "electron_masses_by_direction_mₑ": {"along a": 0.39, "along c": 0.68, "along b": 0.83}, "electron_density_of_states_mass_mₑ": 0.39, "effective_density_of_conduction_states_at_300_K_per_cm3": 6e+18, "conduction_bottom_at": "zone-boundary point k = (0, 1, 0)", "distance_to_the_next_conduction_band_of_its_spin_eV": 0.85, "distance_to_the_conduction_bottom_of_the_other_spin_eV": 0.18, "hole_mass_mₑ": 0.71, "hole_masses_by_direction_mₑ": {"along c": 0.35, "along b": 1.4, "along a": 1.6}, "hole_density_of_states_mass_mₑ": 0.69, "effective_density_of_valence_states_at_300_K_per_cm3": 1.4e+19, "valence_top_at": "Γ", "distance_to_the_next_valence_band_of_its_spin_eV": 0.32, "distance_to_the_valence_top_of_the_other_spin_eV": 0.02}, "structure": {"cell": {"a": 3.8, "b": 12.446, "c": 9.416}, "sites": [["Gd", "4c", 0, 0.2516, 0.25], ["Lu", "4a", 0, 0, 0], ["S", "4c", 0, 0.9086, 0.25], ["S", "8f", 0, 0.3571, 0.5666]], "relaxed_in": "r²SCAN", "starting_structure": "a guess, made by putting other elements into another crystal's structure, and relaxing or resizing it with learned potentials"}, "ground_state": {"method": "r²SCAN", "program": "dft", "energy_above_hull_meV_per_atom": 6, "magnetic_order": "ferromagnetic", "kind_of_order_is_decided_in_this_method": false}, "notes_on_the_results": {"notes": ["The remaining notes are on the crystal's structure and ground state.", "The crystal lies 6 meV per atom above another structure of this formula, one built by analogy with a form of SmLuSe₃, in space group P2_1/m.", "The magnetic order is undecided, since the lowest states are too close to rank with confidence.", "The gap depends on the order: in r²SCAN and on the same k-points, another state, with opposed spins and no net moment, has a gap that is 0.09 eV wider.", "At its size, the gap in r²SCAN is typically 20 to 40% too narrow, by our tests, and can be under half the real one."]}, "run_times": {"this_property": ["r²SCAN single point with band energies, 6 runs (10 atoms, 160 k-points, spin-polarised): from 24 s (bands at 81 k-points) to 35 s (bands at 245 k-points) on 16 vCPUs (Intel Xeon), summing to 3.0 min.", "BoltzTraP2, band interpolation and Boltzmann transport (10 atoms, 8 bands, 512 irreducible k-points): 27 s on 4 vCPUs (AMD EPYC).", "Together these used 51 vCPU-minutes."]}}